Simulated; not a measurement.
{"series": "Adsorption of N on GaN(0001)", "what_changes": "how the surface is ended", "about": "These values are gathered from the members' own records, and the series may have further members that aren't given here. A pair of members is compared in the methods that have both. The methods disagree on it if two put it in opposite orders, each by more than any stated margin, and it's otherwise too close to tell if one is within that margin. Signs are counted likewise. A percentage is null where the mean size is within the margin. Agreement between methods doesn't show that they're right.", "quantities": [{"quantity": "adsorption energy, in eV", "methods_and_checks": ["Plane-wave PAW DFT, with one adsorbate in a periodic slab's cell. A learned potential proposed the poses, r²SCAN+rVV10 relaxed the best, and the other functionals took its lowest structure, which they relaxed again on metals and left as it was elsewhere, so another form may be lower in them. Each value is for the lowest structure found in which the adsorbate stays whole, counted from the clean slab and the free adsorbate, and is negative for binding. A member that reacted in every start, or in effect in its lowest structure, is missing. Reactions weren't searched for and no barrier was calculated, so a member with no remark on a lower product may be only metastable too. Members can also differ in their cell, as each one's coverage shows, and unlike surfaces in their slab's thickness and in how fully they're ended."], "members": [{"member": "GaN(0001), with three Cl for every four top Ga atoms", "note": "1.0 per nm²; N bonded to the surface's N at 1.35 Å, with 2 Ga–N bonds of the slab opened, reaching below the outermost atoms; the search also met a lower product of a reaction, at -1.76 eV in r²SCAN+rVV10; its class is unchecked against measurements", "r²SCAN+rVV10": -1.71, "rev-vdW-DF2": -1.95, "RPBE-D3": -1.7, "HSE06-D3": -1.72, "ωB97M-V": -1.55}, {"member": "GaN(0001), with three F for every four top Ga atoms", "note": "1.0 per nm²; N bonded to the surface's N at 1.36 Å, with 2 Ga–N bonds of the slab opened, reaching below the outermost atoms; its class is unchecked against measurements", "r²SCAN+rVV10": -2.07, "rev-vdW-DF2": -2.24, "RPBE-D3": -1.96, "HSE06-D3": -2.08, "ωB97M-V": -1.89}, {"member": "GaN(0001), with H on three in four of the top Ga atoms", "note": "1.0 per nm²; N bonded to the surface's N at 1.41 Å, with 1 Ga–N bond of the slab opened; the search also met a lower product of a reaction, at -4.89 eV in r²SCAN+rVV10; its class is unchecked against measurements", "r²SCAN+rVV10": -1.43, "rev-vdW-DF2": -1.7, "RPBE-D3": -1.46, "HSE06-D3": -1.4, "ωB97M-V": -1.23}, {"member": "GaN(0001), with NH₂ on three in four of the top Ga atoms and NH₃ on the rest", "note": "1.0 per nm²; no bond to the surface; the search also met a lower product of a reaction, at -2.47 eV in r²SCAN+rVV10; its class is unchecked against measurements", "r²SCAN+rVV10": -0.1, "rev-vdW-DF2": -0.11, "RPBE-D3": -0.11, "HSE06-D3": -0.08, "ωB97M-V": -0.08}, {"member": "GaN(0001), with OH on three in four of the top Ga atoms and H₂O on the rest", "note": "1.0 per nm²; N bonded to the surface's N at 1.36 Å, with 2 Ga–N bonds of the slab opened, reaching below the outermost atoms; counted from a metastable form of the clean slab; the search also met a lower product of a reaction, at -2.18 eV in r²SCAN+rVV10; its class is unchecked against measurements", "r²SCAN+rVV10": -1.07, "rev-vdW-DF2": -1.35, "RPBE-D3": -1.05, "HSE06-D3": -1.07, "ωB97M-V": -0.85}], "agreement": {"margin": 0.05, "all methods": {"on_each_member's_sign": {"agree": 5, "disagree": 0}, "on_each_pair's_order": {"agree": 10, "disagree": 0}}, "rev-vdW-DF2 against r²SCAN+rVV10": {"on_each_member's_sign": {"agree": 5, "disagree": 0}, "on_each_pair's_order": {"agree": 10, "disagree": 0}, "mean_difference": -0.194, "mean_absolute_difference_as_percent_of_the_mean_size": 15.2, "mean_absolute_difference_in_changes_between_members_as_percent_of_their_mean_size": 14.0}, "RPBE-D3 against r²SCAN+rVV10": {"on_each_member's_sign": {"agree": 5, "disagree": 0}, "on_each_pair's_order": {"agree": 10, "disagree": 0}, "mean_difference": 0.02, "mean_absolute_difference_as_percent_of_the_mean_size": 2.8, "mean_absolute_difference_in_changes_between_members_as_percent_of_their_mean_size": 6.8}, "HSE06-D3 against r²SCAN+rVV10": {"on_each_member's_sign": {"agree": 5, "disagree": 0}, "on_each_pair's_order": {"agree": 10, "disagree": 0}, "mean_difference": 0.006, "mean_absolute_difference_as_percent_of_the_mean_size": 1.1, "mean_absolute_difference_in_changes_between_members_as_percent_of_their_mean_size": 2.4}, "ωB97M-V against r²SCAN+rVV10": {"on_each_member's_sign": {"agree": 5, "disagree": 0}, "on_each_pair's_order": {"agree": 10, "disagree": 0}, "mean_difference": 0.156, "mean_absolute_difference_as_percent_of_the_mean_size": 12.2, "mean_absolute_difference_in_changes_between_members_as_percent_of_their_mean_size": 9.6}}}]}